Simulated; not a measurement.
{"material": "Pm-3m SrTiO₃(100) on Amm2 BaTiO₃(100)", "family": "junctions of semiconductors and insulators", "design": {"substrate": "BaTiO3 Amm2", "film": "SrTiO3", "fit": 1}, "method": "One abrupt interface between two stoichiometric slabs in vacuum, at 0 K, with the film strained to the substrate. Indices are on the axes of each space group's standard setting. Each crystal was relaxed beforehand in r²SCAN+rVV10 in VASP. The learned potential PET-MAD ranked its faces and endings, and with D3 chose the arrangement, and but for magnetic metals and some other magnets set the film's thinning and inner displacements and each slab's far face, which DFT holds as they are. r²SCAN+rVV10 in our DFT code (PAW, 480 eV, dipole correction) relaxed up to 6 Å on each side of the interface, and the same atoms of each slab alone, for up to three pairs of endings. The values are those of the pair with the highest work of separation less the cost of its two cuts, which is the potential's less what the bare slabs gain in DFT. Band edges are those of the unstrained bulk crystals in HSE06, plus any spin–orbit shift from r²SCAN in VASP, lined up by the atoms' potentials in each slab's middle, and followed to the interface along any field there.", "check_against_measurements": {"summary": "The valence offsets were compared with published measurements on 103 pairs, whatever face was measured, and the conduction offsets on 40, many of them derived from measured gaps. They were 0.91 and 0.93 eV off (root mean square). Half of the valence offsets were within 0.38 eV, but 19 missed by over 1 eV, and the worst by 3.9 eV. Sorted afterwards, those with a face that is said to be made neutral by a partly filled plane, or with a warning of a field, did no better than predicting no change, and those with a gap of over 6 eV were about 1.2 eV off. The work and the dipole are unchecked. About a fifth of the library was added after this comparison: most of its magnets, ordered alloys and semimetals, every crystal of over 24 atoms, and those with Pr, Nd or a noble gas.", "properties": {"valence offset": {"bar": "missed, with a mean error in a change of 0.92 eV, against a bar of 0.35 and 1.76 for predicting no change", "least_change_taken_as_resolved": "0.95 eV"}, "conduction offset": {"bar": "missed, with a mean error in a change of 0.70 eV, against a bar of 0.35 and 1.42 for predicting no change", "least_change_taken_as_resolved": "0.95 eV"}}}, "warnings": ["Nothing tests how far the two crystals would react in time, or whether this interface could be grown. Other faces, endings or oxygen contents can give very different values."], "substrate": {"formula": "BaTiO3", "space_group": "Amm2", "lattice_lengths_A": [3.972, 5.668, 5.683], "face": "(100)", "cells_in_the_ending": 1, "outer_planes_before_relaxing": "TiO₂, BaO at 2.0 Å", "on_the_relaxed_bare_face": "each element's outermost atom lies at a depth of 0.0 Å for O, 0.1 Å for Ti and 1.9 Å for Ba", "hse06_gap_eV": 3.52, "r2scan_rvv10_gap_without_spin_orbit_coupling_eV": 2.44, "spin_orbit_coupling_included": true, "bare_ionisation_energy_eV": 7.5, "bare_electron_affinity_eV": 3.99}, "film": {"formula": "SrTiO3", "space_group": "Pm-3m", "lattice_lengths_A": [3.902, 3.902, 3.902], "face": "(100)", "cells_in_the_ending": 1, "outer_planes_before_relaxing": "SrO, TiO₂ at 2.0 Å", "on_the_relaxed_bare_face": "each element's outermost atom lies at a depth of 0.0 Å for O, 0.2 Å for Sr and 1.9 Å for Ti", "note": "The lattice lengths are the unstrained crystal's, and the bare levels the strained film's.", "hse06_gap_eV": 3.34, "r2scan_rvv10_gap_without_spin_orbit_coupling_eV": 2.27, "spin_orbit_coupling_included": true, "bare_ionisation_energy_eV": 4.65, "bare_electron_affinity_eV": 1.32}, "fit": "1 cell of SrTiO₃(100) on 1 of BaTiO₃(100), with [001] along [011], in 16.1 Å² and 50 atoms; the film is strained by +3.0% and +2.7% in the plane and −1.4% along its normal", "values": {"valence_offset_eV": 0.09, "conduction_offset_eV": -0.09, "work_of_separation_J_per_m2": 2.97, "shortest_distance_across_A": 1.92, "interface_dipole_eV": -2.76, "alignment": "between types I and II, as the two valence edges are nearly level"}, "standard_errors": {}, "definitions": {"valence_offset_eV": "The film's valence edge less the substrate's.", "conduction_offset_eV": "The film's conduction edge less the substrate's.", "work_of_separation_J_per_m2": "The energy to part the interface into two relaxed slabs, with the film still strained.", "shortest_distance_across_A": "The shortest distance between an atom of the substrate and one of the film.", "interface_dipole_eV": "How far joining raises the film's levels against the substrate's, from where a common vacuum level puts them."}, "search": ["the learned potential PET-MAD, with D3's dispersion, relaxed 32 placings of 4 pairs of endings, and has a work of separation of 2.99 J/m² for this one", "BaTiO₃ ends, before relaxing and in one cell of its face, in TiO₂, BaO at 2.0 Å", "SrTiO₃ ends, before relaxing and in one cell of its face, in SrO, TiO₂ at 2.0 Å"], "other_endings": ["in the same DFT with BaTiO₃ ending in BaO, TiO₂ at 2.0 Å and SrTiO₃ ending in TiO₂, SrO at 2.0 Å, which ranks 0.33 J/m² behind: valence offset −0.01 eV, conduction offset −0.19 eV, dipole +3.16 eV and work of separation 2.64 J/m², with a bare ionisation energy of 3.91 eV for BaTiO₃, a bare ionisation energy of 7.07 eV for SrTiO₃ and Ti–O nearest across (its joined cell's furthest atom, of Ti, moved 0.14 Å)", "in the same DFT with SrTiO₃ ending in TiO₂, SrO at 2.0 Å, which ranks 0.41 J/m² behind: valence offset +0.13 eV, conduction offset −0.05 eV, dipole −0.30 eV and work of separation 2.56 J/m², with a bare ionisation energy of 7.07 eV for SrTiO₃ and Ti–O nearest across (its joined cell's furthest atom, of O, moved 0.24 Å)"], "bonding": "shortest distance across 1.92 Å (O–Ti, the film's atom first); contacts within 1.17 times their covalent radii and 0.7 Å of both atoms' shortest: O–Ti 6.2 per nm² at 1.92 Å, Sr–O 24.8 per nm² at 2.69–2.82 Å", "structure": {"cell_A": [[4.013, 0.0, 0.0], [0.011, 4.013, 0.0], [0.0, 0.0, 50.4]], "symbols": "Ba O Ti O O Ba O Ti O O Ba O Ti O O Ba O Ti O O Ba O Ti O O Ti O O Sr O Ti O O Sr O Ti O O Sr O Ti O O Sr O Ti O O Sr O", "substrate_atoms": 25, "positions_from_the_learned_potential_A": [[0.02, 4.01, 6.76], [2.07, 2.06, 6.71], [1.98, 1.97, 8.61], [2.05, 0.07, 8.62], [0.07, 2.05, 8.62], [0.01, 0.0, 10.66], [2.07, 2.06, 10.65], [1.97, 1.97, 12.62], [2.06, 0.08, 12.62], [0.09, 2.06, 12.62], [0.01, 0.01, 14.6], [2.07, 2.06, 14.6], [1.97, 1.97, 16.59], [2.06, 0.08, 16.59], [0.09, 2.06, 16.59], [0.01, 0.01, 18.58], [2.07, 2.06, 18.58], [1.96, 1.95, 20.55], [2.06, 0.09, 20.56], [0.1, 2.06, 20.56], [4.01, 0.0, 22.55], [2.07, 2.07, 22.54], [1.95, 1.95, 24.53], [2.06, 0.1, 24.56], [0.1, 2.06, 24.56], [1.96, 2.17, 43.6], [2.1, 4.0, 43.69], [0.14, 2.04, 43.67], [3.99, 0.08, 41.91], [2.12, 2.07, 41.79], [1.96, 1.98, 39.84], [2.09, 0.1, 39.86], [0.11, 2.08, 39.86], [0.06, 0.06, 37.95], [2.07, 2.07, 37.95], [2.07, 2.07, 36.02], [2.06, 0.06, 36.02], [0.06, 2.07, 36.02], [0.06, 0.06, 34.1], [2.07, 2.07, 34.1], [2.07, 2.07, 32.17], [2.06, 0.06, 32.17], [0.06, 2.07, 32.17], [0.01, 0.01, 30.28], [2.1, 2.1, 30.26], [1.96, 1.96, 28.34], [2.07, 0.1, 28.35], [0.1, 2.07, 28.35], [3.99, 3.98, 26.44], [2.12, 2.11, 26.44]], "relaxed_positions_A": [[0.02, 4.01, 6.76], [2.07, 2.06, 6.71], [1.98, 1.97, 8.61], [2.05, 0.07, 8.62], [0.07, 2.05, 8.62], [0.01, 0.0, 10.66], [2.07, 2.06, 10.65], [1.97, 1.97, 12.62], [2.06, 0.08, 12.62], [0.09, 2.06, 12.62], [0.01, 0.01, 14.6], [2.07, 2.06, 14.6], [1.97, 1.97, 16.59], [2.06, 0.08, 16.59], [0.09, 2.06, 16.59], [0.01, 0.01, 18.58], [2.07, 2.06, 18.58], [1.96, 1.96, 20.56], [2.06, 0.09, 20.56], [0.1, 2.06, 20.56], [4.01, 0.0, 22.55], [2.07, 2.07, 22.54], [1.96, 1.95, 24.53], [2.06, 0.09, 24.56], [0.1, 2.06, 24.56], [1.96, 2.16, 43.61], [2.1, 4.0, 43.7], [0.14, 2.03, 43.68], [3.99, 0.07, 41.92], [2.12, 2.06, 41.79], [1.96, 1.97, 39.85], [2.09, 0.1, 39.87], [0.11, 2.08, 39.87], [0.05, 0.05, 37.96], [2.06, 2.06, 37.96], [2.06, 2.06, 36.03], [2.06, 0.05, 36.03], [0.06, 2.06, 36.03], [0.05, 0.05, 34.11], [2.06, 2.06, 34.11], [2.06, 2.06, 32.18], [2.06, 0.05, 32.18], [0.06, 2.06, 32.18], [0.0, 0.01, 30.28], [2.09, 2.09, 30.27], [1.96, 1.96, 28.35], [2.06, 0.09, 28.36], [0.1, 2.07, 28.36], [3.99, 3.98, 26.44], [2.11, 2.11, 26.44]], "largest_force_eV_per_A": 0.04}, "run_times": ["structure search with the learned potential PET-MAD and D3 (50 atoms): 157 s on 16 vCPUs (AMD EPYC).", "r²SCAN+rVV10 potentials and edges of a bulk crystal in our DFT code, 2 runs (5 atoms): 4 to 17 s each on 16 vCPUs (AMD EPYC, Intel Xeon).", "HSE06 band edges of a bulk crystal in our DFT code, 2 runs (5 atoms): 5 to 19 s each on 16 vCPUs (Intel Xeon).", "r²SCAN+rVV10 relaxation of a slab in our DFT code, 7 runs (25 to 50 atoms): 19 to 97 s each on 16 vCPUs (AMD EPYC, Intel Xeon).", "r²SCAN+rVV10 single point of a slab in our DFT code, 7 runs (25 to 50 atoms): 12 to 52 s each on 16 vCPUs (AMD EPYC, Intel Xeon)."]}